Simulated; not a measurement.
{"material": "F-43m ZnSe(100) on Cmc2₁ Ca₃Ti₂O₇(100)", "family": "junctions of semiconductors and insulators", "design": {"substrate": "Ca3Ti2O7", "film": "ZnSe", "fit": 1}, "method": "One abrupt interface between two stoichiometric slabs in vacuum, at 0 K, with the film strained to the substrate. Indices are on the axes of each space group's standard setting. Each crystal was relaxed beforehand in r²SCAN+rVV10 in VASP. The learned potential PET-MAD ranked its faces and endings, and with D3 chose the arrangement, and but for magnetic metals and some other magnets set the film's thinning and inner displacements and each slab's far face, which DFT holds as they are. r²SCAN+rVV10 in our DFT code (PAW, 480 eV, dipole correction) relaxed up to 6 Å on each side of the interface, and the same atoms of each slab alone, for up to three pairs of endings. The values are those of the pair with the highest work of separation less the cost of its two cuts, which is the potential's less what the bare slabs gain in DFT. Band edges are those of the unstrained bulk crystals in HSE06, plus any spin–orbit shift from r²SCAN in VASP, lined up by the atoms' potentials in each slab's middle, and followed to the interface along any field there.", "check_against_measurements": {"summary": "The valence offsets were compared with published measurements on 103 pairs, whatever face was measured, and the conduction offsets on 40, many of them derived from measured gaps. They were 0.91 and 0.93 eV off (root mean square). Half of the valence offsets were within 0.38 eV, but 19 missed by over 1 eV, and the worst by 3.9 eV. Sorted afterwards, those with a face that is said to be made neutral by a partly filled plane, or with a warning of a field, did no better than predicting no change, and those with a gap of over 6 eV were about 1.2 eV off. The work and the dipole are unchecked. About a fifth of the library was added after this comparison: most of its magnets, ordered alloys and semimetals, every crystal of over 24 atoms, and those with Pr, Nd or a noble gas.", "properties": {"valence offset": {"bar": "missed, with a mean error in a change of 0.92 eV, against a bar of 0.35 and 1.76 for predicting no change", "least_change_taken_as_resolved": "0.95 eV"}, "conduction offset": {"bar": "missed, with a mean error in a change of 0.70 eV, against a bar of 0.35 and 1.42 for predicting no change", "least_change_taken_as_resolved": "0.95 eV"}}}, "known_limit": "Our DFT code often warns that a k-mesh, which is shifted off Γ, lacks the crystal's symmetry. For 107 bulk crystals with that warning, the HSE06 gaps were within 0.1 eV of VASP's. Its effect on the slabs is untested.", "warnings": ["Nothing tests how far the two crystals would react in time, or whether this interface could be grown. Other faces, endings or oxygen contents can give very different values."], "caution": "Some of these results are doubtful; see the notes after them.", "substrate": {"formula": "Ca3Ti2O7", "space_group": "Cmc2_1", "lattice_lengths_A": [19.41, 5.4, 5.436], "face": "(100)", "cells_in_the_ending": 1, "outer_planes_before_relaxing": "Ca₂O₂, Ti₂O₂ at 1.8 Å, O₂ at 2.2 Å", "on_the_relaxed_bare_face": "each element's outermost atom lies at a depth of 0.0 Å for O, 0.2 Å for Ca and 1.9 Å for Ti", "hse06_gap_eV": 4.03, "r2scan_rvv10_gap_without_spin_orbit_coupling_eV": 2.87, "spin_orbit_coupling_included": false, "bare_ionisation_energy_eV": 5.39, "bare_electron_affinity_eV": 1.36}, "film": {"formula": "ZnSe", "space_group": "F-43m", "lattice_lengths_A": [5.645, 5.645, 5.645], "face": "(100)", "cells_in_the_ending": 2, "outer_planes_before_relaxing": "Zn, Se₂ at 1.4 Å, Zn₂ at 2.8 Å", "on_the_relaxed_bare_face": "each element's outermost atom lies at a depth of 0.0 Å for Zn and 0.2 Å for Se", "note": "The lattice lengths are the unstrained crystal's, and the bare levels the strained film's.", "hse06_gap_eV": 2.34, "r2scan_rvv10_gap_without_spin_orbit_coupling_eV": 1.87, "spin_orbit_coupling_included": true, "bare_ionisation_energy_eV": 5.72, "bare_electron_affinity_eV": 3.38}, "fit": "2 cells of ZnSe(100) on 1 of Ca₃Ti₂O₇(100), with [001] along [010], in 29.4 Å² and 76 atoms; the film is strained by −3.7% and −4.3% in the plane and +4.6% along its normal", "values": {"valence_offset_eV": 1.87, "conduction_offset_eV": 0.18, "work_of_separation_J_per_m2": 1.13, "shortest_distance_across_A": 1.93, "interface_dipole_eV": 2.2, "alignment": "staggered (type II), with the lower conduction edge in Ca₃Ti₂O₇ and the higher valence edge in ZnSe"}, "standard_errors": {}, "definitions": {"valence_offset_eV": "The film's valence edge less the substrate's.", "conduction_offset_eV": "The film's conduction edge less the substrate's.", "work_of_separation_J_per_m2": "The energy to part the interface into two relaxed slabs, with the film still strained.", "shortest_distance_across_A": "The shortest distance between an atom of the substrate and one of the film.", "interface_dipole_eV": "How far joining raises the film's levels against the substrate's, from where a common vacuum level puts them."}, "search": ["the learned potential PET-MAD, with D3's dispersion, relaxed 32 placings of 2 pairs of endings, and has a work of separation of 1.22 J/m² for this one", "Ca₃Ti₂O₇ ends, before relaxing and in one cell of its face, in Ca₂O₂, Ti₂O₂ at 1.8 Å, O₂ at 2.2 Å", "ZnSe(100) is made neutral by a partly filled outer plane, and ends, before relaxing and in 2 cells of its face, in Zn, Se₂ at 1.4 Å, Zn₂ at 2.8 Å"], "other_endings": ["in the same DFT with ZnSe ending in Se, Zn₂ at 1.4 Å, Se₂ at 2.8 Å, which ranks 1.03 J/m² behind: valence offset −1.46 eV, conduction offset −3.15 eV, dipole +0.37 eV and work of separation 0.36 J/m², with a bare ionisation energy of 7.22 eV for ZnSe and Se–O nearest across (its joined cell's furthest atom, of Zn, moved 0.43 Å; less sure, for charge in r²SCAN's own bands)"], "bonding": "shortest distance across 1.93 Å (Zn–O, the film's atom first); contacts within 1.17 times their covalent radii and 0.7 Å of both atoms' shortest: Zn–O 3.4 per nm² at 1.93 Å, Se–Ca 6.8 per nm² at 3.00–3.04 Å", "structure": {"cell_A": [[5.4, 0.0, 0.0], [0.0, 5.436, 0.0], [0.0, 0.0, 51.2]], "symbols": "O O Ca Ca O O Ti Ti O O Ca Ca O O O O Ti Ti O O Ca Ca O O O O Ca Ca O O Ti Ti O O Ca Ca O O O O Ti Ti O O Ca Ca O O Zn Se Se Zn Zn Se Se Zn Zn Se Se Zn Zn Se Se Zn Zn Se Se Zn Zn Se Se Zn Zn Se Se Zn", "substrate_atoms": 48, "positions_from_the_learned_potential_A": [[1.7, 2.78, 6.64], [3.7, 0.07, 6.64], [1.46, 0.46, 6.85], [3.95, 3.18, 6.85], [0.25, 4.52, 8.26], [5.15, 1.8, 8.26], [1.35, 2.98, 8.49], [4.05, 0.26, 8.5], [2.46, 1.29, 8.8], [2.95, 4.01, 8.8], [4.04, 2.73, 10.46], [1.36, 0.01, 10.46], [4.43, 0.29, 10.44], [0.97, 3.01, 10.44], [2.91, 4.06, 12.07], [2.49, 1.34, 12.07], [4.05, 0.23, 12.36], [1.35, 2.95, 12.36], [5.19, 1.77, 12.6], [0.21, 4.49, 12.6], [4.01, 3.12, 14.08], [1.39, 0.41, 14.08], [3.71, 0.1, 14.27], [1.69, 2.82, 14.27], [4.39, 2.82, 16.3], [1.01, 0.1, 16.3], [4.09, 0.41, 16.5], [1.31, 3.12, 16.5], [2.91, 4.49, 17.97], [2.49, 1.77, 17.97], [4.05, 2.95, 18.21], [1.35, 0.23, 18.21], [5.19, 1.34, 18.5], [0.21, 4.06, 18.5], [1.33, 2.71, 20.11], [4.06, 0.03, 20.12], [1.73, 0.3, 20.12], [3.66, 3.01, 20.15], [0.24, 4.0, 21.74], [5.16, 1.32, 21.78], [1.34, 0.25, 22.11], [4.07, 2.99, 22.02], [2.49, 1.77, 22.34], [2.96, 4.5, 22.33], [1.38, 3.17, 23.76], [4.1, 0.49, 23.8], [0.94, 0.01, 23.87], [4.39, 2.83, 24.01], [2.23, 3.71, 44.56], [3.8, 5.28, 44.4], [0.67, 2.13, 44.4], [2.23, 0.99, 42.87], [4.93, 3.7, 42.87], [3.57, 2.35, 41.38], [0.89, 5.05, 41.38], [2.23, 3.71, 39.91], [4.93, 0.99, 39.91], [3.58, 5.06, 38.43], [0.88, 2.35, 38.43], [2.23, 0.99, 36.95], [4.93, 3.71, 36.95], [3.58, 2.35, 35.48], [0.88, 5.06, 35.48], [2.23, 3.71, 34.0], [4.93, 0.99, 34.0], [3.58, 5.06, 32.53], [0.88, 2.35, 32.53], [2.26, 1.01, 31.05], [4.92, 3.69, 31.06], [3.6, 2.35, 29.55], [0.87, 5.07, 29.63], [2.16, 3.71, 28.14], [4.95, 0.93, 28.08], [3.4, 5.2, 26.62], [1.06, 2.2, 26.63], [4.59, 3.38, 25.84]], "relaxed_positions_A": [[1.7, 2.78, 6.64], [3.7, 0.07, 6.64], [1.46, 0.46, 6.85], [3.95, 3.18, 6.85], [0.25, 4.52, 8.26], [5.15, 1.8, 8.26], [1.35, 2.98, 8.49], [4.05, 0.26, 8.5], [2.46, 1.29, 8.8], [2.95, 4.01, 8.8], [4.04, 2.73, 10.46], [1.36, 0.01, 10.46], [4.43, 0.29, 10.44], [0.97, 3.01, 10.44], [2.91, 4.06, 12.07], [2.49, 1.34, 12.07], [4.05, 0.23, 12.36], [1.35, 2.95, 12.36], [5.19, 1.77, 12.6], [0.21, 4.49, 12.6], [4.01, 3.12, 14.08], [1.39, 0.41, 14.08], [3.71, 0.1, 14.27], [1.69, 2.82, 14.27], [4.39, 2.82, 16.3], [1.01, 0.1, 16.3], [4.09, 0.41, 16.5], [1.31, 3.12, 16.5], [2.91, 4.49, 17.97], [2.49, 1.77, 17.97], [4.05, 2.95, 18.21], [1.35, 0.23, 18.21], [5.19, 1.34, 18.5], [0.21, 4.06, 18.5], [1.33, 2.7, 20.11], [4.06, 0.02, 20.13], [1.73, 0.29, 20.12], [3.65, 3.01, 20.14], [0.24, 4.0, 21.73], [5.16, 1.32, 21.78], [1.34, 0.25, 22.1], [4.07, 2.98, 22.02], [2.49, 1.78, 22.33], [2.96, 4.51, 22.32], [1.38, 3.17, 23.77], [4.1, 0.49, 23.79], [0.94, 0.01, 23.87], [4.39, 2.83, 24.0], [2.24, 3.71, 44.59], [3.8, 5.28, 44.42], [0.68, 2.14, 44.42], [2.24, 0.99, 42.9], [4.94, 3.71, 42.9], [3.58, 2.36, 41.41], [0.9, 5.06, 41.41], [2.24, 3.71, 39.93], [4.94, 1.0, 39.93], [3.59, 5.07, 38.46], [0.89, 2.35, 38.46], [2.24, 1.0, 36.98], [4.94, 3.71, 36.98], [3.59, 2.35, 35.51], [0.89, 5.07, 35.51], [2.24, 3.71, 34.03], [4.94, 1.0, 34.03], [3.59, 5.07, 32.55], [0.89, 2.35, 32.55], [2.26, 1.02, 31.07], [4.92, 3.69, 31.09], [3.61, 2.36, 29.57], [0.87, 5.08, 29.64], [2.16, 3.72, 28.16], [4.95, 0.93, 28.1], [3.4, 5.21, 26.62], [1.06, 2.21, 26.64], [4.58, 3.37, 25.85]], "largest_force_eV_per_A": 0.058}, "notes_on_the_results": {"warnings": ["ZnSe's bare levels, and so the dipole, are those of its partly filled plane, and may be far from a real surface's. So may the line-up, where the crystals hardly bond.", "Alone, the slab of ZnSe has rearranged, moving an atom of Zn by 1.3 Å. Its bare levels are that slab's, and the work is measured against it."]}, "run_times": ["structure search with the learned potential PET-MAD and D3 (76 atoms): 180 s on 16 vCPUs (AMD EPYC).", "r²SCAN+rVV10 potentials and edges of a bulk crystal in our DFT code, 2 runs (2 to 24 atoms): 5 to 9 s each on 16 vCPUs (AMD EPYC, Intel Xeon).", "HSE06 band edges of a bulk crystal in our DFT code (24 atoms): 19 s on 60 vCPUs (AMD EPYC).", "HSE06 band edges of a bulk crystal in our DFT code (2 atoms): 6 s on 16 vCPUs (AMD EPYC).", "r²SCAN+rVV10 relaxation of a slab in our DFT code, 5 runs (28 to 76 atoms): 25 to 445 s each on 16 vCPUs (AMD EPYC, Intel Xeon).", "r²SCAN+rVV10 single point of a slab in our DFT code, 5 runs (28 to 76 atoms): 15 to 182 s each on 16 vCPUs (AMD EPYC, Intel Xeon)."]}